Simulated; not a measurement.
{"series": "Paramagnetic pairs with Ti on a site of Hf in monoclinic HfO₂, at the charge -2", "what_changes": "its partner (a small v is a vacancy)", "about": "These values are gathered from the members' own records, and the series may have further members that aren't given here. A pair of members is compared in the methods that have both. The methods disagree on it if two put it in opposite orders, each by more than any stated margin, and it's otherwise too close to tell if one is within that margin. Signs are counted likewise. A percentage is null where the mean size is within the margin. Agreement between methods doesn't show that they're right.", "quantities": [{"quantity": "the principal hyperfine coupling of ¹⁷⁷Hf, for the shell and along the axis where it's largest in HSE06, in MHz", "methods_and_checks": ["These are calculated by DFT in VASP, in HSE06, a dielectric-dependent PBE0, r²SCAN and PBEsol, all at HSE06's static structure, with no spin–orbit coupling. Even in the hybrids, a small isotropic part can be off by tens of per cent or more for that reason, as each record's tests on radicals show. Each cell has one k-point. For the same spin density a coupling goes as 1/S. Against measured couplings, HSE06's median error in size was 7% for nuclei other than transition-metal guests' own, which passed our check, and 39% for those, which missed it: d³ and d⁵ ions were too small, and the d⁷ and d⁸ ions of Co, Ni and Cu too large."], "members": [{"member": "F_i, S = 1/2", "note": "the PAW file's error in its metal's a is large", "HSE06": 9.41, "DD-PBE0": 9.9, "r²SCAN": 11.5, "PBEsol": 16.1}, {"member": "S_O, S = 1", "note": "on site 2 of O's 2 kinds (3 Hf at a mean 2.08 Å in the crystal); the PAW file's error in its metal's a is large", "HSE06": 9.98, "DD-PBE0": 10.2, "r²SCAN": 10.3, "PBEsol": 12.8}, {"member": "Zr_Hf, S = 1", "note": "a small coupling of Zr is rough; the PAW file's error in its metal's a is large", "HSE06": 2.8, "DD-PBE0": 2.89, "r²SCAN": 2.18, "PBEsol": 4.01}, {"member": "v_O, S = 1", "note": "on site 1 of O's 2 kinds (4 Hf at a mean 2.20 Å in the crystal); the PAW file's error in its metal's a is large", "HSE06": -9.1, "DD-PBE0": -9.16, "r²SCAN": -11.3, "PBEsol": -10.2}], "agreement": {"margin": 1.0, "all methods": {"on_each_member's_sign": {"agree": 4, "disagree": 0}, "on_each_pair's_order": {"agree": 5, "disagree": 0, "too_close_to_tell": 1}}, "DD-PBE0 against HSE06": {"on_each_member's_sign": {"agree": 4, "disagree": 0}, "on_each_pair's_order": {"agree": 5, "disagree": 0, "too_close_to_tell": 1}, "mean_difference": 0.185, "mean_absolute_difference_as_percent_of_the_mean_size": 2.7, "mean_absolute_difference_in_changes_between_members_as_percent_of_their_mean_size": 2.8}, "r²SCAN against HSE06": {"on_each_member's_sign": {"agree": 4, "disagree": 0}, "on_each_pair's_order": {"agree": 5, "disagree": 0, "too_close_to_tell": 1}, "mean_difference": -0.103, "mean_absolute_difference_as_percent_of_the_mean_size": 16.7, "mean_absolute_difference_in_changes_between_members_as_percent_of_their_mean_size": 21.6}, "PBEsol against HSE06": {"on_each_member's_sign": {"agree": 4, "disagree": 0}, "on_each_pair's_order": {"agree": 5, "disagree": 0, "too_close_to_tell": 1}, "mean_difference": 2.41, "mean_absolute_difference_as_percent_of_the_mean_size": 37.8, "mean_absolute_difference_in_changes_between_members_as_percent_of_their_mean_size": 39.1}}}, {"quantity": "the principal hyperfine coupling of ¹⁷O, for the shell and along the axis where it's largest in HSE06, in MHz", "methods_and_checks": ["These are calculated by DFT in VASP, in HSE06, a dielectric-dependent PBE0, r²SCAN and PBEsol, all at HSE06's static structure, with no spin–orbit coupling. Even in the hybrids, a small isotropic part can be off by tens of per cent or more for that reason, as each record's tests on radicals show. Each cell has one k-point. For the same spin density a coupling goes as 1/S. Against measured couplings, HSE06's median error in size was 7% for nuclei other than transition-metal guests' own, which passed our check, and 39% for those, which missed it: d³ and d⁵ ions were too small, and the d⁷ and d⁸ ions of Co, Ni and Cu too large."], "members": [{"member": "F_i, S = 1/2", "note": "the PAW file's error in its metal's a is large", "HSE06": 7.62, "DD-PBE0": 7.51, "r²SCAN": 5.54, "PBEsol": 8.09}, {"member": "S_O, S = 1", "note": "on site 2 of O's 2 kinds (3 Hf at a mean 2.08 Å in the crystal); the PAW file's error in its metal's a is large", "HSE06": 3.73, "DD-PBE0": 3.67, "r²SCAN": 1.4, "PBEsol": 4.22}, {"member": "Zr_Hf, S = 1", "note": "a small coupling of Zr is rough; the PAW file's error in its metal's a is large", "HSE06": 4.09, "DD-PBE0": 3.92, "r²SCAN": 1.79, "PBEsol": 4.6}, {"member": "v_O, S = 1", "note": "on site 1 of O's 2 kinds (4 Hf at a mean 2.20 Å in the crystal); the PAW file's error in its metal's a is large", "HSE06": 3.49, "DD-PBE0": 3.38, "r²SCAN": 1.33, "PBEsol": 4.03}], "agreement": {"margin": 1.0, "all methods": {"on_each_member's_sign": {"agree": 4, "disagree": 0}, "on_each_pair's_order": {"agree": 3, "disagree": 0, "too_close_to_tell": 3}}, "DD-PBE0 against HSE06": {"on_each_member's_sign": {"agree": 4, "disagree": 0}, "on_each_pair's_order": {"agree": 3, "disagree": 0, "too_close_to_tell": 3}, "mean_difference": -0.113, "mean_absolute_difference_as_percent_of_the_mean_size": 2.4, "mean_absolute_difference_in_changes_between_members_as_percent_of_their_mean_size": 2.6}, "r²SCAN against HSE06": {"on_each_member's_sign": {"agree": 4, "disagree": 0}, "on_each_pair's_order": {"agree": 3, "disagree": 0, "too_close_to_tell": 3}, "mean_difference": -2.22, "mean_absolute_difference_as_percent_of_the_mean_size": 46.9, "mean_absolute_difference_in_changes_between_members_as_percent_of_their_mean_size": 7.0}, "PBEsol against HSE06": {"on_each_member's_sign": {"agree": 4, "disagree": 0}, "on_each_pair's_order": {"agree": 3, "disagree": 0, "too_close_to_tell": 3}, "mean_difference": 0.502, "mean_absolute_difference_as_percent_of_the_mean_size": 10.6, "mean_absolute_difference_in_changes_between_members_as_percent_of_their_mean_size": 1.8}}}]}